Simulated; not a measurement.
{"series": "The cleavage of bcc crystals on (1 0 0), with Sn on their sites, 1 in 4 cells", "what_changes": "the crystal", "about": "These values are gathered from the members' own records, and the series may have further members that aren't given here. A pair of members is compared in the methods that have both. The methods disagree on it if two put it in opposite orders, each by more than any stated margin, and it's otherwise too close to tell if one is within that margin. Signs are counted likewise. A percentage is null where the mean size is within the margin. Agreement between methods doesn't show that they're right.", "quantities": [{"quantity": "the change in the relaxed work of separation, in eV for each guest", "methods_and_checks": [{"for": ["Fe"], "about": "The work of separation is the energy to part the crystal at a cut, per unit area, and so is the sum of the two new faces' energies. The rigid one moves the two sides apart with no atom relaxed, and the traction is its slope with the opening. The relaxed work's change for each guest is the guest's energy on the new face less that in the crystal, which is the segregation energy in Rice and Wang's theory of embrittlement. A negative one weakens the crystal. The number of guests is fixed, as in a fast fracture, and every cell is neutral. PBEsol relaxed a member in VASP 6.6.1 (a patched build), and any other functional is a single point on its structures, strained to its own lattice but for HSE06 and r²SCAN+rVV10. On the cases calculated so far, the main method missed its check against published measurements, most of them taken from abstracts or at second hand: against solutes' measured enthalpies of segregation to elements' surfaces, the sign was right in 63 of 69. The size was off by 85% (0.33 eV) at the median of 30, and typically 1.7 times the measured one, and the order was right in 87% of the pairs whose measurements differ by over 30%."}, {"for": ["Mo"], "about": "The work of separation is the energy to part the crystal at a cut, per unit area, and so is the sum of the two new faces' energies. The rigid one moves the two sides apart with no atom relaxed, and the traction is its slope with the opening. The relaxed work's change for each guest is the guest's energy on the new face less that in the crystal, which is the segregation energy in Rice and Wang's theory of embrittlement. A negative one weakens the crystal. The number of guests is fixed, as in a fast fracture, and every cell is neutral. r²SCAN relaxed a member in VASP 6.6.1 (a patched build), and any other functional is a single point on its structures, strained to its own lattice but for HSE06 and r²SCAN+rVV10. On the cases calculated so far, the main method missed its check against published measurements, most of them taken from abstracts or at second hand: against solutes' measured enthalpies of segregation to elements' surfaces, the sign was right in 63 of 69. The size was off by 85% (0.33 eV) at the median of 30, and typically 1.7 times the measured one, and the order was right in 87% of the pairs whose measurements differ by over 30%."}], "members": [{"member": "Fe", "note": "r²SCAN+rVV10 gave no result for the clean crystal. Its run crashed, or ran out of time or memory.", "PBEsol": -2.69, "r2SCAN": -1.81, "RPBE": -2.19}, {"member": "Mo", "note": "From either of two starts, a single point for PBEsol's value kept under half the moments of the state that it repeats, so it may be another magnetic state's. From either of two starts, a single point for RPBE's value kept under half the moments of the state that it repeats, so it may be another magnetic state's. r²SCAN gave the host's atoms at the faces moments of up to 0.74 μB, though the crystal isn't a magnet. It tends to overstate metals' magnetism.", "r2SCAN": -2.92, "PBEsol": -2.93, "RPBE": -2.85, "r2SCAN+rVV10": -2.94}], "agreement": {"margin": 0.03, "all methods": {"on_each_member's_sign": {"agree": 2, "disagree": 0}, "on_each_pair's_order": {"agree": 1, "disagree": 0}}, "r2SCAN against PBEsol": {"on_each_member's_sign": {"agree": 2, "disagree": 0}, "on_each_pair's_order": {"agree": 1, "disagree": 0}, "mean_difference": 0.445, "mean_absolute_difference_as_percent_of_the_mean_size": 15.8, "mean_absolute_difference_in_changes_between_members_as_percent_of_their_mean_size": 362.5}, "RPBE against PBEsol": {"on_each_member's_sign": {"agree": 2, "disagree": 0}, "on_each_pair's_order": {"agree": 1, "disagree": 0}, "mean_difference": 0.29, "mean_absolute_difference_as_percent_of_the_mean_size": 10.3, "mean_absolute_difference_in_changes_between_members_as_percent_of_their_mean_size": 175.0}}}, {"quantity": "the change in the peak of the rigid traction, in per cent", "methods_and_checks": [{"for": ["Fe"], "about": "The work of separation is the energy to part the crystal at a cut, per unit area, and so is the sum of the two new faces' energies. The rigid one moves the two sides apart with no atom relaxed, and the traction is its slope with the opening. The relaxed work's change for each guest is the guest's energy on the new face less that in the crystal, which is the segregation energy in Rice and Wang's theory of embrittlement. A negative one weakens the crystal. The number of guests is fixed, as in a fast fracture, and every cell is neutral. PBEsol relaxed a member in VASP 6.6.1 (a patched build), and any other functional is a single point on its structures, strained to its own lattice but for HSE06 and r²SCAN+rVV10. On the cases calculated so far, the main method missed its check against published measurements, most of them taken from abstracts or at second hand: against solutes' measured enthalpies of segregation to elements' surfaces, the sign was right in 63 of 69. The size was off by 85% (0.33 eV) at the median of 30, and typically 1.7 times the measured one, and the order was right in 87% of the pairs whose measurements differ by over 30%."}, {"for": ["Mo"], "about": "The work of separation is the energy to part the crystal at a cut, per unit area, and so is the sum of the two new faces' energies. The rigid one moves the two sides apart with no atom relaxed, and the traction is its slope with the opening. The relaxed work's change for each guest is the guest's energy on the new face less that in the crystal, which is the segregation energy in Rice and Wang's theory of embrittlement. A negative one weakens the crystal. The number of guests is fixed, as in a fast fracture, and every cell is neutral. r²SCAN relaxed a member in VASP 6.6.1 (a patched build), and any other functional is a single point on its structures, strained to its own lattice but for HSE06 and r²SCAN+rVV10. On the cases calculated so far, the main method missed its check against published measurements, most of them taken from abstracts or at second hand: against solutes' measured enthalpies of segregation to elements' surfaces, the sign was right in 63 of 69. The size was off by 85% (0.33 eV) at the median of 30, and typically 1.7 times the measured one, and the order was right in 87% of the pairs whose measurements differ by over 30%."}], "members": [{"member": "Fe", "note": "r²SCAN+rVV10 gave no result for the clean crystal. Its run crashed, or ran out of time or memory.", "PBEsol": -18.0, "r2SCAN": -18.6, "RPBE": -19.5}, {"member": "Mo", "note": "From either of two starts, a single point for PBEsol's value kept under half the moments of the state that it repeats, so it may be another magnetic state's. From either of two starts, a single point for RPBE's value kept under half the moments of the state that it repeats, so it may be another magnetic state's. r²SCAN gave the host's atoms at the faces moments of up to 0.74 μB, though the crystal isn't a magnet. It tends to overstate metals' magnetism.", "r2SCAN": -13.2, "PBEsol": -12.4, "RPBE": -13.7, "r2SCAN+rVV10": -12.8}], "agreement": {"margin": 1.0, "all methods": {"on_each_member's_sign": {"agree": 2, "disagree": 0}, "on_each_pair's_order": {"agree": 1, "disagree": 0}}, "r2SCAN against PBEsol": {"on_each_member's_sign": {"agree": 2, "disagree": 0}, "on_each_pair's_order": {"agree": 1, "disagree": 0}, "mean_difference": -0.7, "mean_absolute_difference_as_percent_of_the_mean_size": 4.6, "mean_absolute_difference_in_changes_between_members_as_percent_of_their_mean_size": 3.6}, "RPBE against PBEsol": {"on_each_member's_sign": {"agree": 2, "disagree": 0}, "on_each_pair's_order": {"agree": 1, "disagree": 0}, "mean_difference": -1.4, "mean_absolute_difference_as_percent_of_the_mean_size": 9.2, "mean_absolute_difference_in_changes_between_members_as_percent_of_their_mean_size": 3.6}}}]}